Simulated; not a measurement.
{"formula": "ScRh4Zn8", "space_group": "I4/mmm", "property": "plasma frequency and Fermi velocity", "method": {"name": "r²SCAN", "program": "The DFT code and BoltzTraP2 26.3.1", "known_error": "In our tests on 28 metals, its plasma frequencies missed the measured ones by 13% in the median and were mostly too high, most of all in the magnets Fe and FeSn, at 1.7 and 2.6 times the measured."}, "notes": ["BoltzTraP2 interpolated the bands from 1765 irreducible k-points. The sums over the Fermi surface are at 300 K, without spin–orbit coupling. The plasma frequency is Drude's, unscreened. All electrons are taken to have one mean free path λ, which isn't calculated. Correlations that make electrons heavier are left out."], "values": {"plasma_frequency_eV": 4.74, "rms_fermi_velocity_1e5_m_per_s": 6.29, "resistivity_times_mean_free_path_1e-16_ohm_m2": 14.7, "lowest_plasma_frequency_eV": 3.59, "highest_plasma_frequency_eV": 5.22, "resistivity_times_mean_free_path_along_best_axis_1e-16_ohm_m2": 12.3, "resistivity_times_mean_free_path_along_worst_axis_1e-16_ohm_m2": 23.8}, "structure": {"cell": {"a": 8.367, "c": 5.591}, "sites": [["Sc", "2a", 0, 0, 0], ["Rh", "8f", 0.25, 0.25, 0.25], ["Zn", "8i", 0.3304, 0, 0], ["Zn", "8j", 0.2761, 0.5, 0]], "relaxed_in": "r²SCAN", "starting_structure": "a guess, made by putting other elements into a known structure and scaling its cell"}, "ground_state": {"method": "r²SCAN", "program": "dft", "energy_above_hull_meV_per_atom": 89, "magnetic_order": "none"}, "notes_on_the_results": {"notes": ["The plasma frequency is 5.22 eV in the ab plane and 3.59 along c, with a root mean square of 4.74. On their own k-mesh, these sums have 0.33 states per eV and atom at the Fermi level.", "The resistivity times λ is 12.3 × 10⁻¹⁶ Ω m² in the ab plane and 23.8 along c, with a harmonic mean of 14.7."]}, "run_times": {"this_property": ["r²SCAN single point with band energies (13 atoms, 256 k-points, bands at 46 k-points): 33 s on 4 vCPUs (Intel Xeon).", "r²SCAN single point with band energies, 9 runs (13 atoms, 256 k-points): from 12 s (bands at 120 k-points) to 38 s (bands at 320 k-points) on 16 vCPUs, summing to 3.5 min.", "BoltzTraP2, band interpolation and Boltzmann transport, 5 runs (13 atoms, 7 bands): from 6 s (46 irreducible k-points) to 42 s (1,765 irreducible k-points) on 4 vCPUs (Intel Xeon), summing to 74 s.", "Together these used 64 vCPU-minutes."]}}